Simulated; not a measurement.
{"reaction": "Ir(CH2CHCH2)(CO)3 + CH3OH → IrH(CH2CHCH2)(CH3O)(CO)3", "what": "Oxidative addition in the gas: the metal inserts into the O–H bond of CH3OH.", "abbreviations": {"CH2CHCH2": "allyl"}, "about": "One reaction of two uncharged molecules in the gas. The first is a precursor for atomic layer or chemical vapour deposition, a fragment of one or the product of its earlier exchanges, and the other a co-reactant, etchant, by-product or radical that it may meet. Such reactions run where doses overlap, and are only analogues of those on a surface. The reaction was listed by rule, so the same pair may react faster in another way, and its molecules may never have been made. Each is taken as a monomer, though some, such as BH3 and many of Al's, dimerise. Formulas show which atoms are joined, and no multiple bonds.", "method": {"program": "PySCF 2.15.1, in Gaussian basis sets with density fitting. Elements beyond Kr have scalar-relativistic core potentials, and lighter ones no relativity.", "search": "The learned potential OrbMol-v2 searched each molecule's shapes, conformers and spins. It sought the path from random guesses with the bonds half made, and by drawing the free molecules together, and followed each saddle down on both sides. Isomers of one complex are taken to interconvert freely.", "structures": "The lowest few forms of each molecule and the lowest path's saddles were relaxed in ωB97X-D3(BJ), in def2-TZVP with def2-SVP on C and H. So were that path's intermediates, and the reactants' complex and the deepest one where the potential binds them by over 34 kJ/mol, in one whole spin. That functional also gave the harmonic vibrations (by finite differences), the dipoles, the Mayer bond orders and the Hirshfeld charges, whose free atoms are spherical, spin-restricted Hartree–Fock ones.", "energies": "Single points on those structures in def2-TZVPD, with no counterpoise correction. ωB97M-V is the main method, and each molecule has the spin that is lowest in it. Open shells are unrestricted, and so is a singlet saddle, pair's complex or molecule with a partly filled d shell, where ωB97X-D3(BJ) finds that lower. Those states were tested for stability only in that functional, from which the others start. The d⁰ molecules of Cr, Ru and Os were tested too, unless a doubt says otherwise, but are taken as open shells only where all four functionals prefer that by 8 kJ/mol or more, since exact exchange favours it. Other singlet molecules are restricted and untested. r²SCAN has no exact exchange, and usually puts barriers too low. Spin–orbit coupling is left out, but for the levels of free O, OH and halogen atoms, which are from separate first-order PBE0 runs in our DFT code.", "thermal_terms": "Ideal gases at 1 bar, of rigid rotors with unscaled harmonic vibrations, each in one conformer. The entropy of modes under about 100 cm⁻¹ is damped by Grimme's formula. All the methods share these terms.", "rates": "Transition-state theory from the free reactants over each saddle, with Eckart's tunnelling. That is in series with their meeting, as hard spheres 5 Å across, and with the products' parting, by detailed balance with such a meeting (or for a single product, with its falling apart at kT/h). They're forward rates, in the limit of high pressure, with any complex in a steady state. An error of 10 kJ/mol changes one eightfold at 300 °C. The shared entropies' error can be tenfold too, and isn't in the spread."}, "known_errors": ["Against measurements on small molecules, ωB97M-V missed three of our five marks. Its reaction enthalpies are off by 7 kJ/mol on average (8%) in 27 cases with no transition metal, which passed, and by 20 (24%) in 14 with one, which missed. Its 16 rates of abstraction are off threefold on average, which passed. Its 12 other rates are off twentyfold, and their changes between like cases by 106%, which missed. The worst are its only two of transition metals: Ti(NMe2)4 with NH3 is ten million times too slow, for no known reason, and Fe(CO)4 with H2, which changes spin, 20,000 times too fast. Its 20 activation energies are off by 7 kJ/mol (42%), which missed. In that order CCSD(T), which lacks that Ti case, is off by 6%, 16%, elevenfold, eightfold and 21%. Four more cases have no calculated rate. Nearly all the rates are of silanes and germanes, and none is of Mo, W, Ru, Rh or Ir, nor of an exchange between centres, a silylation, an addition to an oxo or a transfer of O.", "In 47 random cases with a rate, most of them small, a separate search from other random starts gave one over ten times higher in 1 (2%), by 300,000 times, and over ten times lower in 2.", "DFT refines only the potential's lowest saddle for a stage, unless that fails. "], "molecules": {"Ir(CH2CHCH2)(CO)3": {"spin": "singlet", "charges_e": ["Ir +0.07"], "dipole_D": 1.85, "symmetry_number": 1}, "CH3OH": {"spin": "singlet", "reacting_bonds": ["O–H 0.96 Å, order 0.98"], "charges_e": ["O -0.26"], "dipole_D": 1.78, "symmetry_number": 1}, "IrH(CH2CHCH2)(CH3O)(CO)3": {"search": "This form is from a further search, which started from a minimum that was met in seeking a path to it. It's 28 kJ/mol under the first search's in ωB97M-V, from which the path was sought.", "spin": "singlet", "reacting_bonds": ["Ir–O 2.03 Å, order 0.65", "Ir–H 1.60 Å, order 0.83"], "charges_e": ["Ir +0.18"], "dipole_D": 2.33, "symmetry_number": 1}}, "the_parted_bond_in_the_product": "O–H 2.60 Å, order 0.00", "reaction_enthalpy_at_298_K_kJ_mol": {"ωB97M-V": 57.6, "PW6B95-D3(BJ)": 69.6, "PBE0-D3(BJ)": 72.0, "r²SCAN-D4": 55.3, "range": "16.7 kJ/mol, 26% of their mean size", "signs": "agree"}, "of_which_zero_point_kJ_mol": -1.3, "reaction_entropy_at_298_K_J_mol_K": -156.4, "ωB97M-V_reaction_free_energy_at_1_bar_kJ_mol": {"100 °C": 116.5, "200 °C": 132.8, "300 °C": 149.1, "400 °C": 165.2}, "paths": [{"whole_spin": "singlet", "tries": 312, "path": "The lowest found. A lower one may exist.", "stages": [{"saddle_between": "the reactants' complex and the product, by descents on the potential, whose saddle is like this one", "imaginary_mode_cm-1": "1414i", "enthalpy_over_the_free_reactants_at_298_K_kJ_mol": {"ωB97M-V": 189.9, "PW6B95-D3(BJ)": 195.8, "PBE0-D3(BJ)": 192.6, "r²SCAN-D4": 170.9, "range": "24.9 kJ/mol, 13% of their mean size", "signs": "agree"}, "of_which_zero_point_kJ_mol": -9.6, "entropy_at_298_K_J_mol_K": -152.9, "parting": ["O–H 1.37 Å, order 0.36"], "forming": ["Ir–O 2.15 Å, order 0.41", "Ir–H 1.67 Å, order 0.53"], "charge_on_the_first_reactants_atoms_e": 0.09, "structure_Å": "Ir 0.00 0.00 0.00; C 0.86 -1.96 -0.07; H 1.60 -1.93 0.75; H 1.40 -2.15 -1.01; C -0.13 -3.05 0.18; H -0.58 -3.07 1.18; C -0.51 -3.98 -0.71; H -1.26 -4.74 -0.47; H -0.09 -4.00 -1.72; C -1.02 -0.54 -1.48; O -1.62 -0.92 -2.37; C -0.98 1.69 0.23; O -1.59 2.64 0.34; C 1.77 0.68 -0.78; O 2.75 0.97 -1.27; C 0.14 0.84 2.95; H 0.38 0.54 3.98; H -0.91 1.19 2.92; H 0.79 1.70 2.68; O 0.37 -0.26 2.10; H -0.73 -0.60 1.37"}]}], "rates": {"°C": [100, 200, 300, 400], "log10_rate_constant_cm3_per_molecule_and_s": {"ωB97M-V": [-40.3, -34.9, -31.3, -28.7], "PW6B95-D3(BJ)": [-41.2, -35.6, -31.8, -29.1], "PBE0-D3(BJ)": [-40.7, -35.2, -31.5, -28.9], "r²SCAN-D4": [-37.7, -32.8, -29.6, -27.2], "range": [3.5, 2.8, 2.2, 1.9]}, "ωB97M-V_log10_chance_per_collision": [-31.0, -25.6, -22.0, -19.4], "ωB97M-V_limited_at_300_°C_by": "a saddle", "ωB97M-V_tunnelling_factor_at_the_highest_saddle": [5.2, 2.5, 1.8, 1.5]}, "doubts": ["A single product has to lose its energy in collisions, so at a reactor's low pressure the rate can be far lower, or the product may fall apart in another way."], "run_times": ["search over shapes, conformers and spins, with the learned potential OrbMol-v2, 3 runs (6 to 21 atoms): 12 to 293 s each on 4 vCPUs (AMD EPYC).", "ωB97X-D3(BJ) relaxations and vibrations, and single points in four functionals, in PySCF (15 atoms): 1,408 s on 8 vCPUs (AMD EPYC).", "ωB97X-D3(BJ) relaxations and vibrations, and single points in four functionals, in PySCF (6 atoms): 31 s on 4 vCPUs (AMD EPYC).", "ωB97X-D3(BJ) relaxations and vibrations, and single points in four functionals, in PySCF, 3 runs (21 atoms): 1,845 to 4,283 s each on 16 vCPUs (AMD EPYC, Intel Xeon).", "search for a reaction's path, with the learned potential OrbMol-v2, 3 runs (21 atoms): 1,024 to 1,269 s each on 16 vCPUs (AMD EPYC).", "ωB97X-D3(BJ) saddle search and vibrations, and single points in four functionals, in PySCF (21 atoms): 1,212 s on 16 vCPUs (AMD EPYC).", "search for forms with the ligands in other places, with the learned potential OrbMol-v2 (21 atoms): 43 s on 4 vCPUs (Intel Xeon)."]}